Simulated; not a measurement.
{"reaction": "SiCl(CH3)3 + Si(OOH)(OSiH3)3 → Si(CH3)3(OOSi(OSiH3)3) + HCl", "site": "Si(OOH)(OSiH3)3 stands for a hydroperoxide. The surface is silica.", "what": "Exchange. It breaks Si–Cl and H–O, and makes Si–O and H–Cl.", "about": "In area-selective deposition, unwanted growth often starts at a few sites or flaws of the surface that should stay bare. This is one first reaction at such a site, of a precursor, a fragment of one, an inhibitor, a co-reactant or a by-product. The second reactant is a small molecule that stands for one site of a surface, and its other groups only cap the bonds that would go on into the solid. It's free in the gas, so it lacks the solid's stiffness, crowding and neighbouring sites, and a cap that bends round and binds can set a value or a trend. Each molecule is taken as a monomer, though some dimerise, as many of Al's do. The entropies and rates are those of two free molecules, so they don't give a chance of sticking to a surface. The reaction was listed by rule, so the same pair may react faster in another way, and its molecules may never have been made. A complex may be held by a cap, and needn't be the lowest. Formulas show which atoms were joined at the start, and no multiple bonds.", "method": {"program": "PySCF 2.15.1, in Gaussian basis sets with density fitting. Elements beyond Kr have scalar-relativistic core potentials, and lighter ones no relativity.", "search": "The learned potential OrbMol-v2 searched each molecule's shapes, conformers and spins. It sought the path from random guesses with the bonds half made, and by drawing the free molecules together, and followed each saddle down on both sides. Isomers of one complex are taken to interconvert freely.", "structures": "The lowest few forms of each molecule and the lowest path's saddles were relaxed in ωB97X-D3(BJ), in def2-TZVP with def2-SVP on C and H. So were that path's intermediates, and the reactants' complex and the deepest one where the potential binds them by over 34 kJ/mol, in one whole spin. That functional also gave the harmonic vibrations (by finite differences), the dipoles, the Mayer bond orders and the Hirshfeld charges, whose free atoms are spherical, spin-restricted Hartree–Fock ones.", "energies": "Single points on those structures in def2-TZVPD, with no counterpoise correction. ωB97M-V is the main method, and each molecule has the spin that is lowest in it. Open shells are unrestricted, and so is a singlet saddle, pair's complex or molecule with a partly filled d shell, where ωB97X-D3(BJ) finds that lower. Those states were tested for stability only in that functional, from which the others start. The d⁰ molecules of Cr, Ru and Os were tested too, unless a doubt says otherwise, but are taken as open shells only where all four functionals prefer that by 8 kJ/mol or more, since exact exchange favours it. Other singlet molecules are restricted and untested. r²SCAN has no exact exchange, and usually puts barriers too low. Spin–orbit coupling is left out, but for the levels of free O, OH and halogen atoms, which are from separate first-order PBE0 runs in our DFT code.", "thermal_terms": "Ideal gases at 1 bar, of rigid rotors with unscaled harmonic vibrations, each in one conformer. The entropy of modes under about 100 cm⁻¹ is damped by Grimme's formula. All the methods share these terms.", "rates": "Transition-state theory from the free reactants over each saddle, with Eckart's tunnelling. That is in series with their meeting, as hard spheres 5 Å across, and with the products' parting, by detailed balance with such a meeting (or for a single product, with its falling apart at kT/h). They're forward rates, in the limit of high pressure, with any complex in a steady state. An error of 10 kJ/mol changes one eightfold at 300 °C. The shared entropies' error can be tenfold too, and isn't in the spread."}, "known_errors": ["Against measurements on small molecules, ωB97M-V missed three of our five marks. Its reaction enthalpies are off by 7 kJ/mol on average (8%) in 27 cases with no transition metal, which passed, and by 20 (24%) in 14 with one, which missed. Its 16 rates of abstraction are off threefold on average, which passed. Its 12 other rates are off twentyfold, and their changes between like cases by 106%, which missed. The worst are its only two of transition metals: Ti(NMe2)4 with NH3 is ten million times too slow, for no known reason, and Fe(CO)4 with H2, which changes spin, 20,000 times too fast. Its 20 activation energies are off by 7 kJ/mol (42%), which missed. In that order CCSD(T), which lacks that Ti case, is off by 6%, 16%, elevenfold, eightfold and 21%. Four more cases have no calculated rate. Nearly all the rates are of silanes and germanes, and none is of Mo, W, Ru, Rh or Ir, nor of an exchange between centres, a silylation, an addition to an oxo or a transfer of O.", "In 47 random cases with a rate, most of them small, a separate search from other random starts gave one over ten times higher in 1 (2%), by 300,000 times, and over ten times lower in 2.", "DFT refines only the potential's lowest saddle for a stage, unless that fails. ", "No site's model was checked against a measurement on a surface. So a small difference between two sites may be chance."], "molecules": {"SiCl(CH3)3": {"spin": "singlet", "reacting_bonds": ["Si–Cl 2.08 Å, order 1.09"], "charges_e": ["Si +0.39"], "dipole_D": 2.32, "symmetry_number": 3}, "Si(OOH)(OSiH3)3": {"spin": "singlet", "reacting_bonds": ["H–O 0.97 Å, order 0.96"], "dipole_D": 1.13, "symmetry_number": 1}, "Si(CH3)3(OOSi(OSiH3)3)": {"spin": "singlet", "reacting_bonds": ["Si–O 1.70 Å, order 0.92"], "charges_e": ["Si +0.44"], "dipole_D": 2.54, "symmetry_number": 1}, "HCl": {"spin": "singlet", "reacting_bonds": ["H–Cl 1.28 Å, order 0.99"], "dipole_D": 1.26, "symmetry_number": 1}}, "reaction_enthalpy_at_298_K_kJ_mol": {"ωB97M-V": -6.4, "PW6B95-D3(BJ)": -5.7, "PBE0-D3(BJ)": 0.5, "r²SCAN-D4": -5.3, "range": "6.9 kJ/mol, of values near zero", "signs": "too near zero to tell"}, "of_which_zero_point_kJ_mol": -10.9, "reaction_entropy_at_298_K_J_mol_K": -41.0, "ωB97M-V_reaction_free_energy_at_1_bar_kJ_mol": {"100 °C": 9.6, "200 °C": 14.5, "300 °C": 19.5, "400 °C": 24.5}, "paths": [{"whole_spin": "singlet", "tries": 224, "path": "The lowest found. A lower one may exist.", "stages": [{"saddle_between": "the reactants' complex and the products' complex, by descents on the potential, whose saddle is like this one", "imaginary_mode_cm-1": "145i", "enthalpy_over_the_free_reactants_at_298_K_kJ_mol": {"ωB97M-V": 98.9, "PW6B95-D3(BJ)": 98.0, "PBE0-D3(BJ)": 96.4, "r²SCAN-D4": 93.7, "range": "5.2 kJ/mol, 5% of their mean size", "signs": "agree"}, "of_which_zero_point_kJ_mol": 3.7, "entropy_at_298_K_J_mol_K": -195.2, "parting": ["Si–Cl 2.44 Å, order 0.64", "H–O 1.00 Å, order 0.82"], "forming": ["Si–O 2.06 Å, order 0.44", "H–Cl 1.99 Å, order 0.16"], "charge_on_the_first_reactants_atoms_e": -0.16, "structure_Å": "C 0.00 0.00 0.00; H -0.02 0.07 1.10; H -0.92 0.42 -0.43; H 0.84 0.61 -0.36; Si 0.26 -1.77 -0.52; C 1.36 -2.45 0.85; H 0.76 -2.41 1.78; H 2.26 -1.84 1.02; H 1.67 -3.49 0.70; C -1.18 -2.96 -0.58; H -0.95 -3.78 -1.28; H -1.36 -3.40 0.41; H -2.09 -2.47 -0.94; Cl -0.27 -1.09 -2.80; O 1.77 -2.32 -1.80; H 1.60 -1.73 -2.58; O 3.15 -2.21 -1.42; Si 3.84 -3.70 -1.82; O 3.84 -3.88 -3.42; Si 3.59 -3.05 -4.82; H 2.77 -3.89 -5.72; H 4.90 -2.75 -5.45; H 2.88 -1.78 -4.52; O 5.33 -3.58 -1.22; Si 6.04 -3.85 0.24; H 6.31 -5.30 0.40; H 7.31 -3.09 0.27; H 5.14 -3.39 1.33; O 3.03 -4.90 -1.13; Si 1.72 -5.84 -1.49; H 2.18 -7.22 -1.75; H 0.81 -5.83 -0.31; H 1.02 -5.30 -2.68"}], "lowest_complexes_found": [{"what": "the reactants' complex", "enthalpy_over_the_free_reactants_at_298_K_kJ_mol": {"ωB97M-V": -29.7, "PW6B95-D3(BJ)": -31.1, "PBE0-D3(BJ)": -32.3, "r²SCAN-D4": -28.2, "range": "4.1 kJ/mol, 14% of their mean size", "signs": "agree"}, "entropy_at_298_K_J_mol_K": -179.7, "parting": ["Si–Cl 2.10 Å, order 0.97", "H–O 0.98 Å, order 0.93"], "forming": ["Si–O 4.40 Å, order 0.00", "H–Cl 2.35 Å, order 0.08"], "charge_on_the_first_reactants_atoms_e": 0.08}]}], "rates": {"°C": [100, 200, 300, 400], "log10_rate_constant_cm3_per_molecule_and_s": {"ωB97M-V": [-30.6, -27.7, -25.7, -24.4], "PW6B95-D3(BJ)": [-30.5, -27.6, -25.6, -24.3], "PBE0-D3(BJ)": [-30.3, -27.4, -25.5, -24.2], "r²SCAN-D4": [-29.9, -27.1, -25.3, -24.0], "range": [0.7, 0.6, 0.4, 0.4]}, "ωB97M-V_log10_chance_per_collision": [-21.0, -18.1, -16.2, -14.9], "ωB97M-V_limited_at_300_°C_by": "a saddle", "ωB97M-V_tunnelling_factor_at_the_highest_saddle": [1.0, 1.0, 1.0, 1.0]}, "run_times": ["search over shapes, conformers and spins, with the learned potential OrbMol-v2, 3 runs (2 to 19 atoms): 10 to 123 s each on 4 vCPUs (AMD EPYC).", "ωB97X-D3(BJ) relaxations and vibrations, and single points in four functionals, in PySCF (14 atoms): 279 s on 8 vCPUs (Intel Xeon).", "ωB97X-D3(BJ) relaxations and vibrations, and single points in four functionals, in PySCF (19 atoms): 965 s on 16 vCPUs (AMD EPYC).", "search over shapes, conformers and spins, with the learned potential OrbMol-v2 (31 atoms): 196 s on 16 vCPUs (AMD EPYC).", "ωB97X-D3(BJ) relaxations and vibrations, and single points in four functionals, in PySCF (31 atoms): 3,584 s on 32 vCPUs (AMD EPYC).", "ωB97X-D3(BJ) relaxations and vibrations, and single points in four functionals, in PySCF (2 atoms): 8 s on 4 vCPUs (AMD EPYC).", "search for a reaction's path, with the learned potential OrbMol-v2, 2 runs (33 atoms): 1,468 to 1,542 s each on 16 vCPUs (AMD EPYC).", "ωB97X-D3(BJ) saddle search and vibrations, and single points in four functionals, in PySCF (33 atoms): 5,765 s on 32 vCPUs (AMD EPYC).", "ωB97X-D3(BJ) relaxation of a complex, its vibrations, and single points in four functionals, in PySCF (33 atoms): 6,644 s on 32 vCPUs (AMD EPYC)."]}